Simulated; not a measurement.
{"title": "Ordered monolayers of R–NH₂ (R = butyl) on bare rutile SnO₂(110)", "method": "Plane-wave PAW DFT in VASP 6.6.1, at 0 K with no vibrations. rev-vdW-DF2 relaxed the structures, and r²SCAN+rVV10, optB88-vdW and BEEF-vdW are single points on those. The three vdW-DFs use VASP's recommended PAW datasets at 500 eV, and r²SCAN+rVV10 harder ones at 600 eV. The single points have real-space projectors, a dipole correction and on a metal a finer mesh of k-points than the relaxations. Smearing is Gaussian, of 0.15 eV on a metal and otherwise 0.03, and energies are extrapolated to none. At each density, rigid molecules with extended chains were packed from random starts, the learned potential PET-MAD-S with D3 relaxed and varied the best of those, and DFT relaxed the lowest few. The free molecule is the lowest of up to four conformers, with its chain extended. A second search on the potential began from the lowest arrangements of the heads and their protons that it had found with ethyl tails.", "known_errors": "This kind of calculation missed our marks against measured monolayers, each of which was compared at its measured density, or else at the one with the lowest energy per molecule. For 33 layers the change of work function was off by 0.5 to 0.6 eV (69 to 87%, by the functional), mostly too negative, which is about as poor as guessing one value. Only 8 of those were measured from a clean face, and there rev-vdW-DF2 was off by 0.4 eV (56%). The tilts of 22 were off by 23° (109%), mostly too large. The thicknesses of 13 were off by 18%, and the densities of 18 by 19%, both mostly too small. The energies are unchecked. A second, harder search of 55 random layers found a packing over 0.1 eV lower for 3 of them, by up to 0.3 eV (16%). It moved their changes of work function, which depend strongly on the packing, by about 0.14 eV (12%) on average, and by up to 1.6 eV. Finer k-points moved 16 layers' energies by at most 0.02 eV (0.3% on average). The layer is a perfect crystal with at most three molecules in its cell, on a flat face. So small a cell can space the heads unevenly, which overstates a layer's crowding. A real layer has disordered chains, domains and pinholes, and may rebuild the face, as thiolates do on Cu, Ag and Au by binding adatoms. The search started from the stated form of the head, with acidic protons free to move, so another form may be lower. No barrier to forming the layer, or to its falling apart, was calculated. The energies leave out the entropy that a gas loses on binding, and any solvent, so they don't by themselves say which density forms. ", "face": {"name": "bare rutile SnO₂(110)", "made": "The slab was cut from the bulk crystal, with 4 trilayers, of which the lowest 2 are held. Its back is bare and relaxed. It keeps the lattice constants of r²SCAN+rVV10, and was relaxed again in each layer's own cell.", "caveat": "Binding on this face changes with the number of layers. On the bare slab, split water is bound about 0.1 eV (6%) more weakly than with five or six."}, "molecule": {"formula": "C₄H₁₁N", "smiles": "NCCCC", "R": "butyl"}, "equation": "R–NH₂ → RNH₂*", "notation": "* marks what is on the face, and a negative energy is downhill from the clean face and the gas. A tilt is from the face's normal, and the thickness runs from the clean face's highest atom to each molecule's highest, both other than H, and is averaged over the cell's molecules. The change of work function is that of the vacuum level over the face, against that under the slab. It leaves out band bending.", "layers": [{"molecules_per_nm²": 4.66, "area_per_molecule_Å²": 21.5, "molecules_in_the_cell": 2, "k_points": "3×3", "energy_of_the_equation_per_molecule_eV": {"rev-vdW-DF2": -1.54, "r²SCAN+rVV10": -1.66, "optB88-vdW": -1.73, "BEEF-vdW": -1.28}, "energy_per_area_in_rev-vdW-DF2_eV_per_nm²": -7.2, "change_of_work_function_eV": {"rev-vdW-DF2": -2.16, "r²SCAN+rVV10": -2.21, "optB88-vdW": -2.17, "BEEF-vdW": -2.14}, "tilt_of_each_tail_degrees": [33, 30], "thickness_Å": 5.7, "gauche_bonds_within_the_cell's_tails": 0, "each_molecule's_bonds_to_the_face_Å": ["none", "N–Sn 2.24"], "packings_relaxed_with_the_potential": 239, "DFT's_other_packings_above_it_eV_per_molecule": [0.01, 0.02], "notes_on_the_results": {"doubts": ["Not every molecule has a bond to the face, going by distances."]}}, {"molecules_per_nm²": 3.11, "area_per_molecule_Å²": 32.2, "molecules_in_the_cell": 2, "k_points": "2×3", "energy_of_the_equation_per_molecule_eV": {"rev-vdW-DF2": -2.03, "r²SCAN+rVV10": -2.22, "optB88-vdW": -2.23, "BEEF-vdW": -1.59}, "energy_per_area_in_rev-vdW-DF2_eV_per_nm²": -6.3, "change_of_work_function_eV": {"rev-vdW-DF2": -2.4, "r²SCAN+rVV10": -2.46, "optB88-vdW": -2.41, "BEEF-vdW": -2.4}, "tilt_of_each_tail_degrees": [62, 65], "thickness_Å": 3.4, "gauche_bonds_within_the_cell's_tails": 0, "each_molecule's_bonds_to_the_face_Å": ["N–Sn 2.29", "N–Sn 2.28"], "packings_relaxed_with_the_potential": 240, "DFT's_other_packings_above_it_eV_per_molecule": [0.02, 0.02]}, {"molecules_per_nm²": 2.33, "area_per_molecule_Å²": 42.9, "molecules_in_the_cell": 1, "k_points": "3×3", "energy_of_the_equation_per_molecule_eV": {"rev-vdW-DF2": -2.14, "r²SCAN+rVV10": -2.33, "optB88-vdW": -2.32, "BEEF-vdW": -1.74}, "energy_per_area_in_rev-vdW-DF2_eV_per_nm²": -5.0, "change_of_work_function_eV": {"rev-vdW-DF2": -2.04, "r²SCAN+rVV10": -2.1, "optB88-vdW": -2.04, "BEEF-vdW": -2.02}, "tilt_of_each_tail_degrees": [63], "thickness_Å": 3.4, "gauche_bonds_within_the_cell's_tails": 0, "each_molecule's_bonds_to_the_face_Å": ["N–Sn 2.26"], "packings_relaxed_with_the_potential": 206, "DFT's_other_packings_above_it_eV_per_molecule": [0.01, 0.03]}], "between_the_densities": {"molecules_per_nm²_with_the_lowest_energy_per_molecule": {"rev-vdW-DF2": 2.33, "r²SCAN+rVV10": 2.33, "optB88-vdW": 2.33, "BEEF-vdW": 2.33}, "one_density_is_within_0.05_eV_of_the_lowest_in_every_method": true, "energy_of_each_added_molecule_eV": {"from 2.33 to 3.11 per nm²": {"rev-vdW-DF2": -1.7, "r²SCAN+rVV10": -1.9, "optB88-vdW": -2.0, "BEEF-vdW": -1.1}, "from 3.11 to 4.66 per nm²": {"rev-vdW-DF2": -0.6, "r²SCAN+rVV10": -0.5, "optB88-vdW": -0.7, "BEEF-vdW": -0.7}}, "note": "An added molecule's energy is a small difference between two layers, which magnifies their errors several times."}, "structure_of_one_layer": {"molecules_per_nm²": 3.11, "cell_Å": [[-9.087, 1.833, 0.0], [1.224, -7.332, 0.0], [0.0, 0.0, 42.0]], "atoms_Å": ["O -4.55 0.92 1.00 held", "Sn -2.62 -1.83 2.57 held", "Sn -2.01 -5.50 2.16 held", "O -2.03 0.10 2.29 held", "O -3.22 -3.77 2.29 held", "O -4.55 0.92 3.62 held", "O -2.62 -1.83 4.56 held", "Sn -4.55 0.92 5.63 held", "Sn -3.93 -2.75 5.90 held", "O -2.76 -4.42 5.74 held", "O -1.26 -6.58 5.75 held", "O -2.62 -1.83 7.17 held", "O -4.57 0.95 7.73", "Sn -2.65 -1.81 9.27", "Sn -2.01 -5.47 9.02", "O -2.07 0.17 9.12", "O -3.20 -3.81 9.23", "O -4.51 0.87 10.32", "O -0.09 0.13 11.33", "Sn -4.57 0.94 12.29", "Sn -3.97 -2.72 12.75", "O -2.82 -4.44 12.49", "O -1.36 -6.52 12.79", "O -2.55 -1.93 13.99", "O -0.70 -4.58 1.00 held", "Sn -0.00 -0.00 2.57 held", "Sn 0.61 -3.67 2.16 held", "O -7.27 -3.56 2.29 held", "O -0.60 -1.94 2.29 held", "O -0.70 -4.58 3.62 held", "O -0.00 0.00 4.56 held", "Sn -0.70 -4.58 5.63 held", "Sn -1.31 -0.92 5.90 held", "O -0.14 -2.59 5.74 held", "O -7.72 -2.91 5.75 held", "O -0.00 -0.00 7.17 held", "O -0.70 -4.53 7.76", "Sn -0.02 0.03 9.28", "Sn 0.60 -3.65 9.14", "O -7.32 -3.49 9.14", "O -0.58 -1.97 9.25", "O -0.70 -4.63 10.46", "O -5.33 -3.52 11.32", "Sn -0.75 -4.54 12.52", "Sn -1.35 -0.88 12.71", "O -0.15 -2.57 12.48", "O -7.79 -2.82 12.83", "O 0.03 -0.06 13.98", "O -7.17 -0.92 1.00 held", "Sn -5.24 -3.67 2.57 held", "Sn -5.86 -0.00 2.16 held", "O -4.65 -1.73 2.29 held", "O -5.84 -5.60 2.29 held", "O -7.17 -0.92 3.62 held", "O -5.24 -3.67 4.56 held", "Sn -7.17 -0.92 5.63 held", "Sn -6.56 -4.58 5.90 held", "O -6.61 1.08 5.74 held", "O -5.10 -1.08 5.75 held", "O -5.24 -3.67 7.17 held", "O -7.22 -0.90 7.77", "Sn -5.26 -3.64 9.28", "Sn -5.89 0.00 9.02", "O -4.70 -1.66 9.11", "O -5.82 -5.64 9.23", "O -7.13 -0.93 10.47", "O -2.73 -1.72 11.32", "Sn -7.18 -0.85 12.55", "Sn -6.58 -4.52 12.74", "O -6.58 1.13 12.47", "O -5.12 -0.96 12.79", "O -5.24 -3.68 14.00", "N -1.19 -4.31 14.76", "C -0.22 -4.80 15.78", "C -0.62 -6.16 16.33", "C 0.52 -6.82 17.12", "C 0.19 -8.26 17.50", "H -1.47 -3.30 14.81", "H -2.08 -4.81 14.87", "H -0.14 -4.06 16.60", "H 0.76 -4.90 15.29", "H -1.52 -6.06 16.96", "H -0.88 -6.82 15.48", "H 0.75 -6.23 18.02", "H 1.42 -6.80 16.48", "H -0.68 -8.32 18.18", "H -0.07 -8.84 16.59", "H 1.04 -8.75 18.00", "N -7.45 -0.35 14.76", "C -6.41 0.25 15.65", "C -5.29 -0.70 16.07", "C -5.79 -2.00 16.70", "C -4.63 -2.86 17.24", "H -8.19 0.39 14.62", "H -7.86 -1.16 15.23", "H -6.93 0.63 16.54", "H -6.01 1.14 15.13", "H -4.63 -0.94 15.23", "H -4.67 -0.15 16.81", "H -6.31 -2.60 15.94", "H -6.51 -1.78 17.52", "H -3.92 -3.07 16.42", "H -4.09 -2.34 18.05", "H -5.00 -3.82 17.63"]}, "run_times": ["rev-vdW-DF2 relaxation of a molecule in VASP, with the learned potential PET-MAD-S choosing the steps, 2 runs (16 atoms): 189 to 276 s each on 32 vCPUs (AMD EPYC).", "single points of a molecule in VASP, in rev-vdW-DF2, optB88-vdW, BEEF-vdW (16 atoms): 224 s on 32 vCPUs (AMD EPYC).", "single points of a molecule in VASP, in r²SCAN+rVV10 (16 atoms): 197 s on 32 vCPUs (Intel Xeon).", "search over packings with the learned potential PET-MAD-S and D3, 12 runs (68 to 104 atoms): 251 to 639 s each on 32 vCPUs (AMD EPYC, Intel Xeon).", "rev-vdW-DF2 relaxation in VASP, with the learned potential PET-MAD-S choosing the steps, 12 runs (64 to 104 atoms): 420 to 1,122 s each on 32 vCPUs (AMD EPYC, Intel Xeon).", "rev-vdW-DF2 relaxation in VASP, with the learned potential PET-MAD-S choosing the steps, 4 runs (48 atoms): 710 to 831 s each on 16 vCPUs (AMD EPYC, Intel Xeon).", "single points in VASP, in rev-vdW-DF2, optB88-vdW, BEEF-vdW, 4 runs (64 to 104 atoms): 719 to 1,625 s each on 32 vCPUs (AMD EPYC, Intel Xeon).", "single points in VASP, in r²SCAN+rVV10, 6 runs (48 to 104 atoms): 1,144 to 3,272 s each on 32 vCPUs (AMD EPYC, Intel Xeon).", "single points in VASP, in rev-vdW-DF2, with spin, 3 runs (64 to 104 atoms): 483 to 920 s each on 32 vCPUs (AMD EPYC).", "single points in VASP, in rev-vdW-DF2, optB88-vdW, BEEF-vdW, 2 runs (48 atoms): 855 to 1,144 s each on 16 vCPUs (AMD EPYC, Intel Xeon).", "search over packings with the learned potential PET-MAD-S and D3, 6 runs (58 to 64 atoms): 226 to 315 s each on 16 vCPUs (AMD EPYC, Intel Xeon)."]}